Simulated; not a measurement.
{"property": "segregation of a dopant, solute or vacancy to a planar fault", "host": "Al", "host_structure": "fcc", "fault": "top of the slip by 1/6[1 1 -2] on (1 1 1)", "guest": "Mn on a site of Al", "series": ["Guests on sites of Al at the top of the slip by 1/6[1 1 -2] on (1 1 1) in fcc Al"], "definition": "A segregation energy is that of the cell with the guest at a site, less that with it at the reference, 10.4 Å from the fault's middle. A negative one means that the fault binds the guest. The crystal has slipped by 0.62 of the vector, where its energy is highest, so a negative one lowers the barrier to slip.", "method": "r²SCAN, with plane waves and PAW, in a fixed periodic cell of 120 sites, in which the faults lie 23 Å apart and the guest 9.8 Å from its images. The learned potential PET-MAD, which knows no charge, relaxed 15 starts, with the guest or its neighbours pushed off each site. r²SCAN relaxed every atom, from each ideal site, keeping each start's symmetry, with each atomic plane's centre held sideways. The plane waves faded out smoothly about a cutoff of 480 eV, with Gaussian smearing of 0.2 eV, and energies are taken to zero width. It was relaxed on 4×4×2 k-points, and its energy is on 10×10×3. The DFT code's search for lower electronic states ran on each final structure, on the coarser mesh, and included magnetic ones. PBEsol and RPBE repeated the main sites as single points on r²SCAN's structures, at 360 and 360 eV. The structures were scaled by 1.005 for PBEsol and 1.018 for RPBE, which brings the pure host to that functional's own volume. There is no spin–orbit coupling, and no vibration or temperature. Neighbours are listed out to 3.45 Å, or to 1.22 times the nearest one's distance if that is more.", "known_errors": "These segregation energies haven't been checked against measurements. Wider or longer cells, or denser k-meshes, moved the energies of ten substitutional solutes in nonmagnetic elemental metals by 0.005 eV (5%) on average, and at most by 0.02. Larger cells weren't tried in compounds. A search with three times the starts and no symmetry changed one of 13 cases drawn at random, none of them an interstitial, by over 0.01 eV. That was Ni in TiN, by 0.06, which can leave its site in several directions. A metal's expansion is an estimate, corrected by the finer mesh's stress and a guessed stiffness, and can differ by 0.05 Å from its relaxed structure's.", "doubts": ["Some of these results are doubtful; see the notes after them."], "segregation_energy_on_the_site_nearest_the_fault's_middle_eV": {"r2SCAN": 0.051, "PBEsol": 0.138, "RPBE": 0.111}, "agreement": "The methods agree on the sign. They span 0.087, or 87% of their mean size.", "lowest_site_near_the_fault": {"height_ang": -5.82, "segregation_energy_eV": {"r2SCAN": 0.001, "PBEsol": -0.012, "RPBE": -0.005}}, "sites": [{"height_ang": -1.19, "segregation_energy_eV": {"r2SCAN": 0.051, "PBEsol": 0.138, "RPBE": 0.111}, "r2SCAN": {"without_the_guest": {"neighbours_ang": "2 Al at 2.783, 6 Al at 2.825, 3 Al at 2.832, 1 Al at 3.283"}, "neighbours_ang": "2 Al at 2.731, 4 Al at 2.777, 3 Al at 2.787, 2 Al at 2.796, 1 Al at 3.276", "move_off_the_site_ang": 0.01, "moment_muB": 3.33, "segregation_on_the_coarser_mesh_eV": 0.061}}, {"height_ang": -3.51, "segregation_energy_eV": {"r2SCAN": 0.021, "PBEsol": 0.068, "RPBE": 0.056}, "r2SCAN": {"without_the_guest": {"neighbours_ang": "9 Al at 2.824, 3 Al at 2.832"}, "neighbours_ang": "1 Al at 2.776, 6 Al at 2.783, 3 Al at 2.789, 2 Al at 2.795", "move_off_the_site_ang": 0.02, "moment_muB": 3.29, "segregation_on_the_coarser_mesh_eV": 0.022}}, {"height_ang": -5.82, "segregation_energy_eV": {"r2SCAN": 0.001, "PBEsol": -0.012, "RPBE": -0.005}, "r2SCAN": {"without_the_guest": {"neighbours_ang": "12 Al at 2.825"}, "neighbours_ang": "3 Al at 2.770, 9 Al at 2.783", "move_off_the_site_ang": 0.01, "moment_muB": 3.23, "segregation_on_the_coarser_mesh_eV": -0.013}}, {"height_ang": -8.12, "segregation_energy_eV": {"r2SCAN": -0.005}, "r2SCAN": {"without_the_guest": {"neighbours_ang": "12 Al at 2.826"}, "neighbours_ang": "8 Al at 2.779, 4 Al at 2.783", "move_off_the_site_ang": 0.0, "moment_muB": 3.24, "segregation_on_the_coarser_mesh_eV": -0.006}}, {"height_ang": -10.43, "role": "the reference", "stands_at_eV": 0.0, "r2SCAN": {"without_the_guest": {"neighbours_ang": "12 Al at 2.826"}, "neighbours_ang": "7 Al at 2.779, 5 Al at 2.784", "move_off_the_site_ang": 0.0, "moment_muB": 3.24}}], "change_in_the_fault's_energy_for_each_percent_of_those_sites_mJ_per_m2": {"about": "It's an estimate for dilute guests spread at random, with no segregation. One part sums the energies on the 6 atomic planes of Al nearest the fault, and is uncertain by about 0.7, from the reference alone. The other is from the fault's own stress, as each per cent changes the lattice by −0.082%, taken as alike along all axes.", "r2SCAN": 3.4, "its_parts": {"from_the_sites": 3.4, "from_the_lattice": 0.0}}, "relaxation_volume_at_the_reference_from_the_cell's_pressure_r2SCAN_ang3": -3.9, "clean_fault_r2SCAN": {"energy_mJ_per_m2": 218, "expansion_along_the_normal_ang": 0.09, "volume_for_each_site_ang3": 16.02}, "perfect_crystal_r2SCAN": {"space_group": "Fm-3m (225)", "unstrained_cell_to_which_the_indices_refer": {"a_ang": 3.995, "b_ang": 3.995, "c_ang": 3.995, "alpha": 90.0, "beta": 90.0, "gamma": 90.0}, "bulk_modulus_at_fixed_shape_and_sites_GPa": 92}, "structures_r2SCAN": {"about": "The atoms are those nearest the guest, in Å from it, with z along the fault's normal.", "cell_ang": [[8.475, -4.893, 0.0], [0.0, 9.786, 0.0], [-0.537, 1.321, 23.177]], "at_a_height_of_-1.19_ang": ["Mn 0.000 0.000 0.000", "Al -0.536 1.308 2.336", "Al 0.864 -1.118 2.336", "Al 1.384 2.405 0.018", "Al 2.775 -0.003 0.018", "Al -0.005 1.604 -2.270", "Al 1.386 -0.806 -2.270", "Al -1.385 -2.417 0.009", "Al -2.786 0.009 0.009", "Al -1.399 -0.808 -2.274", "Al 1.386 -2.429 -0.009", "Al -1.410 2.415 -0.009", "Al -1.946 -1.124 2.384", "Al 2.291 1.323 2.397", "Al 2.839 1.640 -2.302", "Al -0.005 -3.291 -2.316", "Al -2.853 1.642 -2.316", "Al -0.552 -3.587 2.394", "Al -3.384 1.317 2.394", "Al 3.698 -1.125 2.389", "Al 0.875 3.766 2.390", "Al -0.541 -0.312 4.684", "Al 2.273 -3.569 2.373", "Al -1.954 3.755 2.372", "Al 4.215 -0.803 -2.299", "Al 1.408 0.814 -4.593", "Al -1.416 0.813 -4.594", "Al -1.419 4.057 -2.303", "Al -0.005 -1.632 -4.595", "Al 2.805 -3.257 -2.302"], "at_the_reference": ["Mn 0.000 0.000 0.000", "Al 0.002 -1.605 2.267", "Al -1.388 0.804 2.267", "Al -1.389 -0.801 -2.269", "Al 1.393 0.804 2.267", "Al 1.392 -0.801 -2.268", "Al 0.002 1.607 -2.268", "Al -1.390 -2.409 0.001", "Al -2.782 0.002 0.001", "Al 1.394 -2.408 0.001", "Al -1.389 2.412 0.001", "Al 2.785 0.002 0.001", "Al 1.394 2.411 0.000", "Al -2.844 -1.642 2.308", "Al 0.002 -3.285 -2.309", "Al 2.847 -1.642 2.308", "Al -2.844 1.645 -2.309", "Al 0.002 3.287 2.308", "Al 2.848 1.645 -2.309", "Al -2.804 -3.251 -2.300", "Al 1.415 -4.054 2.300", "Al -4.218 0.805 2.300", "Al 1.414 0.817 -4.590", "Al 0.002 -1.629 -4.591", "Al -2.804 3.253 2.300", "Al -1.410 0.818 -4.591", "Al -1.411 4.057 -2.301", "Al -1.411 -0.815 4.593", "Al 2.808 -3.251 -2.301", "Al 2.808 3.254 2.299"]}, "notes_on_the_results": {"doubts": ["In PBEsol the largest moments at the main sites are 2.42, 2.61, 2.51 and 2.37 μB, unlike r²SCAN's, so its energies are of another magnetic state."]}, "run_times": ["r²SCAN relaxation of the perfect crystal, in the DFT code (1 atoms): 9 s on 8 vCPUs (AMD EPYC).", "r²SCAN single points of the perfect crystal, in the DFT code (10 atoms): 59 s on 8 vCPUs (AMD EPYC).", "r²SCAN relaxations and single points along a slip, in the DFT code, 2 runs (10 atoms): 62 to 598 s each on 16 vCPUs (AMD EPYC).", "a search of a guest's sites and forms on the learned potential PET-MAD (120 atoms): 67 s on 16 vCPUs (AMD EPYC).", "r²SCAN runs of the wide cell without a guest, in the DFT code, 2 runs (120 atoms): 200 to 238 s each on 16 vCPUs (AMD EPYC, Intel Xeon 6975P-C).", "r²SCAN relaxation and single point of a guest at one site, in the DFT code, 5 runs (120 atoms): 64 to 68 s each on one H100.", "PBEsol search for the perfect crystal's volume, in the DFT code (1 atoms): 4 s on 8 vCPUs (AMD EPYC).", "PBEsol single points on r²SCAN's structures, in the DFT code, 4 runs (120 atoms): 28 to 30 s each on one H100.", "RPBE search for the perfect crystal's volume, in the DFT code (1 atoms): 5 s on 8 vCPUs (AMD EPYC).", "RPBE single points on r²SCAN's structures, in the DFT code, 4 runs (120 atoms): 30 s each on one H100."]}